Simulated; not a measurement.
{"title": "La dissolved in Ti₂AlC", "series": ["Guests in Ti₂AlC, on the Al site", "Guests in Ti₂AlC, on the Ti site", "La in conducting carbides, on a metal's site"], "method": "Plane-wave PAW DFT in our DFT code, in a neutral periodic cell of the ideal crystal, of fixed size, at 0 K, with no zero-point energy or spin–orbit coupling. The learned potential PET-OMat-S 1.0 proposed starting structures, and gives none of the values. r²SCAN relaxed them with quicker settings: a 2×2×2 k-mesh, a smearing of 0.2 eV, coarser grids, larger cores for a host's late metals, and plane waves that fade out around 390 eV. r²SCAN's energies are single points at those structures, on a 6×6×5 mesh (interpolated from a coarser one) with that cutoff at 390 eV and a search for lower electronic and magnetic states, and are extrapolated from a smearing of 0.1 eV to none. PBEsol, RPBE and optB86b-vdW gave single points on the coarse mesh, with spin only where r²SCAN has moments and with those structures stretched to each one's own lattice, and take r²SCAN's correction for the mesh.", "definitions": "A solution energy is that of putting one guest atom in the crystal, and is positive where that costs energy. The guest comes from double hexagonal close-packed La. A removed host atom joins its own pure element (hexagonal close-packed Ti; face-centred cubic Al; diamond), so energies for different sites aren't for one equilibrium. A relaxation volume is by how much the defect would swell the crystal at a fixed shape (which the bulk modulus also assumes), from the cell's pressure. The strain energy is roughly what that swelling would take off the solution energy, and hasn't been taken off.", "known_errors": "These solution energies haven't been checked against measurements. In tests, a final mesh 1.6 times as dense moved 9 solution energies by 0.03 eV on average (0.9% of their size, and 0.06 eV at most). Cells of twice the size moved 15 solution energies by 0.05 eV on average (1.4% of their size, and 0.19 eV at most). VASP in our DFT code's place moved 9 solution energies by 0.01 eV on average (0.3% of their size, and 0.03 eV at most).", "host": {"name": "Ti₂AlC", "structure": "layered MAX phase", "space_group": "P6_3/mmc (194)", "r²SCAN lattice constants, Å": [3.055, 3.055, 13.717], "r²SCAN bulk modulus, GPa": 147, "supercell": "128 sites, at least 12.22 Å from their images", "formation energy, eV per atom": {"r²SCAN": -0.83, "PBEsol": -0.77, "RPBE": -0.74, "optB86b-vdW": -0.77}, "r²SCAN mean Bader charges, e": {"Ti": 1.45, "Al": -0.82, "C": -2.07}}, "sites": {"on the Ti site": {"solution energy, eV": {"against pure Ti": {"r²SCAN": 2.92, "PBEsol": 2.98, "RPBE": 2.81, "optB86b-vdW": 2.81}}, "agreement": "r²SCAN, PBEsol, RPBE and optB86b-vdW put it from 2.81 to 2.98 eV, a spread of 6% of r²SCAN's value.", "in r²SCAN": {"guest's nearest atoms' distances, Å": {"C": [2.63, 2.63, 2.63], "Al": [3.01, 3.01, 3.01], "Ti": [3.21, 3.21, 3.22, 3.22, 3.22, 3.22]}, "guest's Bader charge, e": 1.18, "guest's Bader volume, Å³": 21.2, "guest's moment, μB": 0.0, "relaxation volume, Å³": 16.1, "those distances in the perfect crystal, Å": {"C": [2.1, 2.1, 2.1]}, "guest's distance from the site, Å": 0.79, "largest move of a host atom, Å": 0.81, "strain energy of the fixed cell, eV": 0.07, "atoms around the guest (x y z from it, Å)": "C -1.57 -0.91 1.91; C 1.57 -0.91 1.91; C 0.00 1.82 1.91; Al -2.22 1.29 -1.57; Al 2.22 1.29 -1.57; Al 0.00 -2.57 -1.57; Ti -3.11 -0.01 0.80; Ti 3.11 -0.01 0.80; Ti -1.56 -2.69 0.80; Ti 1.56 -2.69 0.80; Ti 1.55 2.70 0.80; Ti -1.55 2.70 0.80; Ti 0.00 -1.73 3.01; Ti -1.50 0.87 3.01; Ti 1.50 0.87 3.01"}}, "on the Al site": {"solution energy, eV": {"against pure Al": {"r²SCAN": 2.02, "PBEsol": 1.79, "RPBE": 1.99, "optB86b-vdW": 1.84}}, "agreement": "r²SCAN, PBEsol, RPBE and optB86b-vdW put it from 1.79 to 2.02 eV, a spread of 11% of r²SCAN's value.", "in r²SCAN": {"guest's nearest atoms' distances, Å": {"Ti": [2.94, 2.95, 2.95, 2.95, 2.95, 2.95], "Al": [3.21, 3.22, 3.22, 3.22, 3.22, 3.22]}, "guest's Bader charge, e": 0.14, "guest's Bader volume, Å³": 25.3, "guest's moment, μB": 0.0, "relaxation volume, Å³": 10.4, "those distances in the perfect crystal, Å": {"Ti": [2.89, 2.89, 2.89, 2.89, 2.89, 2.89], "Al": [3.05, 3.05, 3.05, 3.05, 3.05, 3.05]}, "guest's distance from the site, Å": 0.0, "largest move of a host atom, Å": 0.17, "strain energy of the fixed cell, eV": 0.03, "atoms around the guest (x y z from it, Å)": "Ti -1.56 -0.90 -2.33; Ti 1.56 -0.90 -2.33; Ti -1.56 -0.90 2.33; Ti 1.56 -0.90 2.33; Ti 0.00 1.81 -2.33; Ti 0.00 1.81 2.33; Al -3.21 -0.05 0.00; Al 1.65 -2.76 0.00; Al -1.56 2.81 0.00; Al -1.65 -2.76 0.00; Al 3.22 -0.05 0.00; Al 1.57 2.81 0.00"}}}, "run_times": ["r²SCAN relaxation of the perfect supercell, in our DFT code (128 atoms): 74 s on 16 vCPUs (AMD EPYC).", "r²SCAN single points at the full cutoff, on the fine mesh with a search for lower electronic states, and on the coarse mesh, in our DFT code (128 atoms): 352 s on 32 vCPUs (AMD EPYC).", "single points in PBEsol, RPBE, optB86b-vdW, in our DFT code (128 atoms): 175 s on 8 vCPUs (AMD EPYC).", "relaxations of a reference crystal or molecule in each functional, in our DFT code, 10 runs (1 to 8 atoms): 4 to 49 s each on 8 vCPUs (AMD EPYC, Intel Xeon).", "a search for single sites' forms with the learned potential PET-OMat-S 1.0, which only proposes structures, 2 runs (128 atoms): 70 to 71 s each on 4 vCPUs (AMD EPYC).", "r²SCAN relaxations of one site, in our DFT code, 2 runs (128 atoms): 110 to 152 s each on 8 vCPUs (AMD EPYC 9755, Intel Xeon Platinum 8488C).", "r²SCAN single points at the full cutoff, on the fine mesh with a search for lower electronic states, and on the coarse mesh, in our DFT code, 2 runs (128 atoms): 31 to 34 s each on one H100.", "single points in PBEsol, RPBE, optB86b-vdW, in our DFT code, 2 runs (128 atoms): 11 to 13 s each on one H100."]}